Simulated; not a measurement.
{"property": "nucleation of a metal on a surface: a small cluster", "metal": "Ir", "atoms": 3, "substrate": "W(110), with half a layer of O in threefold hollows (2×1)", "series": ["Ir clusters on W(110), with half a layer of O in threefold hollows (2×1), by the number of atoms", "Clusters of 3 atoms on W(110), with half a layer of O in threefold hollows (2×1), by the metal", "Clusters of 3 Ir atoms, by the substrate"], "slab": "The slab was cut from the bulk crystal, with 4 atomic layers. The lowest 2 are held at the bulk's places. Its cell has 72 atoms.", "method": "Plane-wave PAW DFT, with a dipole correction, a 3×3 k-mesh and 0.15 eV of Gaussian smearing, from which the energies are extrapolated to none. r²SCAN+rVV10 (cutoff 570 eV) chose the structures. RPBE (510 eV) and PBEsol (510 eV) relaxed those again wherever they give a value, with no wider search. All are on r²SCAN+rVV10's lattice. In the DFT code each final energy had a search for lower electronic states with collinear spins, which doesn't try every magnetic order. There is no spin–orbit, zero-point or thermal term, and no vibrations were calculated. The free atom is in each method's lowest state, which needn't be the real atom's.", "search": "The learned potentials PET-MAD-S v1.6.0 and PET-OMat-S v1.0.0 (with D3) and a third one relaxed 594 random, grown and altered starts, some of them as deep as the lone adatom, and any that split or came within 4.3 Å of its periodic image was dropped. r²SCAN+rVV10 at 450 eV on a 2×2 k-mesh shifted off Γ began to relax 15 of their low structures, and went on with 2, of which 2 had the full settings. A potential also chose some of the relaxations' steps, but every structure here ends on DFT's own forces (at most 0.06 eV/Å, or 0.08 in the other relaxed methods). The lone adatom was relaxed from a structure that another search had found.", "definitions": "On the learned potentials most of this metal's clusters break bonds of this surface, so flat and heaped ones aren't compared. The energies are of the lowest structure that was met by relaxing clusters onto the surface, and include any reaction, so the binding against free atoms is only a lower bound. A positive binding is a gain.", "known_errors": "This method missed our own marks against measurements. In r²SCAN+rVV10, dimers' binding on metals had a median error of 47% (0.09 eV; always guessing the measured median gives 34%), too strong in 6 of 14, with the right sign in 10 of 11 changes over 0.1 eV. Lone atoms' binding, nearly all on metals, had a median error of 26% (0.53 eV; always guessing the measured median gives 15%), too strong in 21 of 26, with the right sign in 48 of 62 changes over 0.1 eV. Whether the flat cluster of six is the lower gave the observed wetting in 50 of 59 pairs, and wrongly said 'wets' in 9 and 'does not wet' in 0, while guessing that metals alone are wetted gets 50. No nitride, silica or passivated face was among these. A search of twice the effort from another seed, on 5 random pairs of this sort, ended over 0.1 eV lower for 3 of 10 structures and as much higher for 1 (by at most 0.6 eV, or 4% of that one's binding against free atoms).", "doubts": ["Some of these results are doubtful; see the notes after them."], "energies_eV": {"binding per atom, against lone adatoms": {"r²SCAN+rVV10": 0.07, "RPBE": -0.05, "PBEsol": 0.15}, "energy per atom over the bulk metal": {"r²SCAN+rVV10": 0.7, "RPBE": 0.54, "PBEsol": 0.68}, "binding per atom, against free atoms": {"r²SCAN+rVV10": 6.88, "RPBE": 5.98, "PBEsol": 7.7}}, "agreement_on_the_sign": {"binding per atom, against lone adatoms": "the methods disagree"}, "structures_in_r²SCAN+rVV10": {"surface_cell_ang": [[10.95, 0.0], [-3.65, 10.32]], "lowest": {"shape": "a line", "distances_between_neighbours_ang": [2.68, 2.76], "each_atom's_nearest_in_the_slab_ang": ["W 2.49, W 2.52, W 2.71, W 2.76", "W 2.48, W 2.48, W 2.72, W 2.73", "W 2.41, W 2.55, W 2.65, O 2.67, W 2.71"], "heights_over_the_clean_slab's_highest_atom_but_H_ang": [0.65, 0.61, 0.6], "slab_bonds_parted": {"O–W": 4}, "largest_move_of_a_slab_atom_but_H_ang": 2.61, "bader_charge_e": -2.06, "atoms'_Hirshfeld_moments_muB": [0.0, 0.0, 0.0], "moment_of_the_cell_muB": 0.0, "work_function_eV": 4.87, "binding_within_the_cluster_lifted_off_and_frozen_eV": 5.43, "binding_of_that_frozen_cluster_to_the_slab_eV": 15.2, "distance_to_its_periodic_image_ang": 5.5, "atoms_from_its_middle_ang": ["Ir -0.06 0.00 0.03", "Ir -0.92 2.55 -0.01", "Ir 0.98 -2.55 -0.02"], "nearest_slab_atoms_ang": ["W 1.84 -1.03 -1.68", "W -0.01 4.07 -1.75", "W -1.80 1.04 -1.78", "W -0.94 -1.58 -1.68", "W 0.94 1.51 -1.72", "W -0.03 -4.18 -1.71", "W 2.66 -3.72 -1.71", "O -1.53 -3.28 -0.55", "W -2.69 3.62 -1.78", "O 4.19 -2.99 -0.55", "O 3.34 -0.30 -0.53", "O 1.45 4.82 -0.56", "O 2.40 2.32 -0.56"]}}, "lone_adatom": {"binding_against_the_free_atom_eV": {"r²SCAN+rVV10": 6.8, "RPBE": 6.03, "PBEsol": 7.55}, "in_r²SCAN+rVV10": {"each_atom's_nearest_in_the_slab_ang": ["W 2.43, W 2.44"], "heights_over_the_clean_slab's_highest_atom_but_H_ang": [0.63], "slab_bonds_parted": {"O–W": 4}, "largest_move_of_a_slab_atom_but_H_ang": 2.82, "bader_charge_e": -0.76, "atoms'_Hirshfeld_moments_muB": [0.0], "moment_of_the_cell_muB": 0.0, "work_function_eV": 4.87}}, "free_atom's_unpaired_electrons": {"r²SCAN+rVV10": 3.0, "RPBE": 3.0, "PBEsol": 3.0}, "bulk_metal_cohesive_energy_eV": {"r²SCAN+rVV10": 7.58, "RPBE": 6.53, "PBEsol": 8.38}, "clean_slab_in_r²SCAN+rVV10": {"work_function_eV": 5.13}, "other_runs": "Those of the lone adatom, the clean slab and the other references are in this pair's record of two atoms, and each smaller cluster's in its own.", "notes_on_the_results": {"doubts": ["Under the lowest cluster, a slab atom over 4.5 Å away moved by 2.6 Å, so its energy may include a change of the surface itself.", "On the learned potentials, bonds of the slab parted under 78% of the clusters of four that were let down on it. Such structures are many, so a lower one may well have been missed, for the lone adatom too."]}, "run_times": ["relaxations with a learned potential, and not DFT, 2 runs (75 atoms): 12 s each on one shared H100.", "search for a cluster's structures on the learned potential PET-MAD-S v1.6.0 (75 atoms): 496 s on 8 vCPUs (Intel Xeon).", "search for a cluster's structures on the learned potential PET-OMat-S v1.0.0 (75 atoms): 559 s on 8 vCPUs (Intel Xeon).", "r²SCAN+rVV10 points of a first look at a cluster, in the DFT code, 3 runs (75 atoms): 250 to 299 s each on 8 vCPUs (AMD EPYC).", "r²SCAN+rVV10 points of a first look at a cluster (first steps chosen on PET-OMat-S v1.0.0, corrected to them), in the DFT code, 2 runs (75 atoms): 227 to 253 s each on 8 vCPUs (AMD EPYC).", "r²SCAN+rVV10 points of a first look at a cluster (first steps chosen on PET-MAD-S v1.6.0, corrected to them), in the DFT code, 3 runs (75 atoms): 200 to 340 s each on 8 vCPUs (AMD EPYC, Intel Xeon).", "r²SCAN+rVV10 points that relax a cluster (first steps chosen on PET-MAD-S v1.6.0, corrected to them), in the DFT code, 2 runs (75 atoms): 84 to 112 s each on 8 vCPUs (Intel Xeon).", "r²SCAN+rVV10 points that relax a cluster, with the search for lower states (first steps chosen on PET-MAD-S v1.6.0, corrected to them), in the DFT code, 2 runs (75 atoms): 867 to 911 s each on 16 vCPUs (AMD EPYC).", "search for a cluster's structures at the lone adatom's depth, on the learned potential PET-MAD-S v1.6.0, 2 runs (75 atoms): 86 to 125 s each on 16 vCPUs (AMD EPYC, Intel Xeon).", "search for a cluster's structures at the lone adatom's depth, on the learned potential PET-OMat-S v1.0.0, 2 runs (75 atoms): 81 to 82 s each on 16 vCPUs (AMD EPYC, Intel Xeon).", "r²SCAN+rVV10 points of a first look at a cluster (first steps chosen on PET-MAD-S v1.6.0, corrected to them), in the DFT code, 4 runs (75 atoms): 21 to 29 s each on one H100.", "r²SCAN+rVV10 points of a first look at a cluster (first steps chosen on PET-OMat-S v1.0.0, corrected to them), in the DFT code, 3 runs (75 atoms): 18 to 32 s each on one H100.", "RPBE points that relax a cluster, with the search for lower states (first steps chosen on PET-MAD-S v1.6.0, corrected to them), in the DFT code (75 atoms): 490 s on 16 vCPUs (Intel Xeon).", "PBEsol points that relax a cluster, with the search for lower states (first steps chosen on PET-MAD-S v1.6.0, corrected to them), in the DFT code (75 atoms): 321 s on 16 vCPUs (AMD EPYC).", "r²SCAN+rVV10 single points of a cluster lifted off its slab, with the search for lower states, in the DFT code (3 atoms): 760 s on 8 vCPUs (Intel Xeon)."]}